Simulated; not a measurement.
{"material": "P-42₁c Pd₄S(100) on Fm-3m ZrO₂(110)", "family": "metals on semiconductors and insulators", "design": {"substrate": "ZrO2 Fm-3m", "film": "Pd4S", "fit": 1}, "method": "One abrupt interface between two stoichiometric slabs in vacuum, at 0 K, with the film strained to the substrate. Indices are on the axes of each space group's standard setting. Each crystal was relaxed beforehand in r²SCAN+rVV10 in VASP. The learned potential PET-MAD ranked its faces and endings, and with D3 chose the arrangement, and but for magnetic metals and some other magnets set the film's thinning and inner displacements and each slab's far face, which DFT holds as they are. r²SCAN+rVV10 in our DFT code (PAW, 480 eV, dipole correction) relaxed up to 6 Å on each side of the interface, and the same atoms of each slab alone, for up to three pairs of endings. The values are those of the pair with the highest work of separation less the cost of its two cuts, which is the potential's less what the bare slabs gain in DFT. Band edges are those of the unstrained bulk crystals in HSE06, plus any spin–orbit shift from r²SCAN in VASP, lined up by the atoms' potentials in each slab's middle, and followed to the interface along any field there.", "check_against_measurements": {"summary": "The barriers were compared with published measurements on 249 pairs, whatever face was measured and with a pair's two barriers related by its measured gap, and were 0.45 eV off for electrons and 0.53 for holes (root mean square), with the largest misses on wide gaps. Their differences between two substrates under one metal beat predicting none, though for electrons only narrowly without the gaps of over 5 eV, but those between two metals on one substrate didn't: they were 0.44 eV off against 0.38, though 70% of those measured at 0.2 eV or more had the right sign. The works were compared with those of 62 pairs, mostly from liquid drops on ceramics or glass and then raised by 28% (the median by which the solid metals' calculated surface energies exceed their liquids' measured surface tensions), and were 0.76 J/m² too high on average, most of all on nitrides, SiC and diamond, and their differences were worse than predicting none (1.04 against 0.54 J/m²). The dipole is unchecked. Where two metals' barriers were calculated to differ by 0.65 eV or more, the measured difference was typically a third of that, so a ranking of metals is the calculation's, and may not hold in real contacts. The 25 electron barriers that were calculated at 0.6 eV or less, with 1.5 eV or more for holes, were 0.5 eV too low on average. About a fifth of the library was added after this comparison: most of its magnets, ordered alloys and semimetals, every crystal of over 24 atoms, and those with Pr, Nd or a noble gas. Eleven electron barriers with those metals, seven of them Cr's, were then 0.77 eV off, or 0.43 without Cr on BN, which was 2.2 eV too low. Three more were stopped unfinished.", "properties": {"electron barrier": {"bar": "missed, with an error in a change of substrate of 0.63 eV, against a bar of 0.40 and 1.31 for predicting no change", "least_change_taken_as_resolved": "0.65 eV"}, "hole barrier": {"bar": "missed, with an error in a change of substrate of 0.80 eV, against a bar of 0.40 and 1.71 for predicting no change", "least_change_taken_as_resolved": "0.8 eV"}}, "failed": {"a barrier's change between two metals on one substrate": "an error of 0.44 eV, against a bar of 0.40 and 0.38 for predicting no change", "work of separation": "an error in a change of 1.04 J/m², against a bar of 0.45 and 0.54 for predicting no change"}}, "known_limit": "Against measurements of liquid metals on crystals with a gap, this method's works of separation did worse than predicting no change. They are those of ideal, clean faces, and can be many times the measured ones, above all on diamond, SiC and nitrides. Our DFT code often warns that a k-mesh, which is shifted off Γ, lacks the crystal's symmetry. For 107 bulk crystals with that warning, the HSE06 gaps were within 0.1 eV of VASP's. Its effect on the slabs is untested.", "warnings": ["Nothing tests how far the two crystals would react in time, or whether this interface could be grown. Other faces, endings or oxygen contents can give very different values."], "caution": "Some of these results are doubtful; see the notes after them.", "substrate": {"formula": "ZrO2", "space_group": "Fm-3m", "lattice_lengths_A": [5.081, 5.081, 5.081], "face": "(110)", "cells_in_the_ending": 1, "outer_planes_before_relaxing": "ZrO₂, ZrO₂ at 1.8 Å", "on_the_relaxed_bare_face": "each element's outermost atom lies at a depth of 0.0 Å for O and 0.3 Å for Zr", "hse06_gap_eV": 5.0, "r2scan_rvv10_gap_without_spin_orbit_coupling_eV": 3.89, "spin_orbit_coupling_included": true, "bare_ionisation_energy_eV": 6.53, "bare_electron_affinity_eV": 1.54}, "film": {"formula": "Pd4S", "space_group": "P-42_1c", "lattice_lengths_A": [5.136, 5.136, 5.599], "face": "(100)", "cells_in_the_ending": 1, "outer_planes_before_relaxing": "Pd, Pd₂ at 0.5 Å, Pd at 1.1 Å, S at 1.8 Å", "on_the_relaxed_bare_face": "each element's outermost atom lies at a depth of 0.0 Å for Pd and 1.6 Å for S", "note": "The lattice lengths are the unstrained crystal's, and the bare levels the strained film's.", "bare_work_function_eV": 4.78}, "fit": "2 cells of Pd₄S(100) on 3 of ZrO₂(110), with [010] along [001], in 54.8 Å² and 149 atoms; the film is strained by −1.1% and −3.8% in the plane and +2.9% along its normal", "values": {"electron_barrier_eV": 2.11, "hole_barrier_eV": 2.89, "work_of_separation_J_per_m2": 1.57, "shortest_distance_across_A": 2.09, "interface_dipole_eV": 1.13}, "standard_errors": {}, "definitions": {"electron_barrier_eV": "The substrate's conduction edge less the Fermi level.", "hole_barrier_eV": "The Fermi level less the substrate's valence edge.", "work_of_separation_J_per_m2": "The energy to part the interface into two relaxed slabs, with the film still strained.", "shortest_distance_across_A": "The shortest distance between an atom of the substrate and one of the film.", "interface_dipole_eV": "How far joining raises the film's levels against the substrate's, from where a common vacuum level puts them."}, "search": ["the learned potential PET-MAD, with D3's dispersion, relaxed 32 placings of 2 pairs of endings, and has a work of separation of 1.72 J/m² for this one", "ZrO₂ ends, before relaxing and in one cell of its face, in ZrO₂, ZrO₂ at 1.8 Å", "Pd₄S ends, before relaxing and in one cell of its face, in Pd, Pd₂ at 0.5 Å, Pd at 1.1 Å, S at 1.8 Å"], "other_endings": ["in the same DFT with Pd₄S ending in S, Pd at 0.8 Å, Pd₂ at 1.3 Å, Pd at 1.8 Å, which ranks 0.80 J/m² behind: electron barrier 2.76 eV, hole barrier 2.24 eV, dipole +1.08 eV and work of separation 0.77 J/m², with a bare work function of 5.38 eV for Pd₄S and Pd–O nearest across (its joined cell's furthest atom, of O, moved 0.83 Å; less sure, for a slab that may have changed form)"], "bonding": "shortest distance across 2.09 Å (Pd–O, the film's atom first); contacts within 1.17 times their covalent radii and 0.7 Å of both atoms' shortest: Pd–O 7.3 per nm² at 2.09–2.37 Å, Pd–Zr 11.0 per nm² at 2.86–3.50 Å", "structure": {"cell_A": [[0.0, 5.081, 0.0], [-10.778, 0.0, 0.0], [0.0, 0.0, 46.08]], "symbols": "Zr O O Zr O O Zr O O Zr O O Zr O O Zr O O Zr O O Zr O O Zr O O Zr O O Zr O O Zr O O Zr O O Zr O O Zr O O Zr O O Zr O O Zr O O Zr O O Zr O O Zr O O Zr O O Zr O O Zr O O Zr O O Zr O O Zr O O Zr O O Zr O O Zr O O Zr O O Zr O O Zr O O S Pd Pd Pd Pd S Pd Pd Pd Pd S Pd Pd Pd Pd S Pd Pd Pd Pd S Pd Pd Pd Pd S Pd Pd Pd Pd S Pd Pd Pd Pd S Pd Pd Pd Pd S Pd Pd Pd Pd S Pd Pd Pd Pd", "substrate_atoms": 99, "positions_from_the_learned_potential_A": [[-7.18, 5.08, 7.23], [-5.39, 1.23, 6.97], [-5.39, 3.86, 6.97], [-5.39, 2.54, 8.63], [-7.18, 3.8, 8.81], [-7.18, 1.27, 8.81], [-7.19, 0.0, 10.68], [-5.39, 1.27, 10.6], [-5.39, 3.82, 10.6], [-5.39, 2.54, 12.39], [-7.19, 3.81, 12.39], [-7.19, 1.27, 12.39], [-7.19, 0.0, 14.19], [-5.39, 1.27, 14.19], [-5.39, 3.81, 14.19], [-5.39, 2.54, 15.98], [-7.19, 3.81, 15.98], [-7.19, 1.27, 15.98], [-7.19, 0.0, 17.78], [-5.39, 1.27, 17.78], [-5.39, 3.81, 17.78], [-5.39, 2.54, 19.58], [-7.19, 3.81, 19.58], [-7.19, 1.27, 19.58], [-7.2, 0.02, 21.31], [-5.36, 1.42, 21.38], [-5.4, 3.96, 21.39], [-5.39, 2.54, 23.25], [-7.22, 3.69, 23.18], [-7.15, 1.16, 23.14], [-7.21, 5.05, 24.8], [-5.46, 1.35, 25.03], [-5.38, 3.95, 24.9], [-3.59, 5.08, 7.23], [-1.8, 1.23, 6.97], [-1.8, 3.86, 6.97], [-1.79, 2.54, 8.63], [-3.59, 3.8, 8.81], [-3.59, 1.27, 8.81], [-3.59, 0.0, 10.68], [-1.8, 1.27, 10.6], [-1.8, 3.82, 10.6], [-1.8, 2.54, 12.39], [-3.59, 3.81, 12.39], [-3.59, 1.27, 12.39], [-3.59, 0.0, 14.19], [-1.8, 1.27, 14.19], [-1.8, 3.81, 14.19], [-1.8, 2.54, 15.98], [-3.59, 3.81, 15.98], [-3.59, 1.27, 15.98], [-3.59, 0.0, 17.78], [-1.8, 1.27, 17.78], [-1.8, 3.81, 17.78], [-1.8, 2.54, 19.58], [-3.59, 3.81, 19.58], [-3.59, 1.27, 19.58], [-3.6, 0.02, 21.33], [-1.84, 1.42, 21.39], [-1.78, 3.96, 21.38], [-1.79, 2.54, 23.22], [-3.58, 3.71, 23.16], [-3.62, 1.18, 23.22], [-3.6, 5.04, 24.86], [-1.71, 1.28, 24.94], [-1.83, 3.9, 24.96], [-10.78, 5.08, 7.23], [-8.98, 1.23, 6.97], [-8.98, 3.86, 6.97], [-8.98, 2.54, 8.63], [-10.78, 3.8, 8.81], [-10.78, 1.27, 8.81], [-0.0, 0.0, 10.68], [-8.98, 1.27, 10.6], [-8.98, 3.82, 10.6], [-8.98, 2.54, 12.39], [0.0, 3.81, 12.39], [0.0, 1.27, 12.39], [0.0, 0.0, 14.19], [-8.98, 1.27, 14.19], [-8.98, 3.81, 14.19], [-8.98, 2.54, 15.98], [0.0, 3.81, 15.98], [0.0, 1.27, 15.98], [0.0, 0.0, 17.78], [-8.98, 1.27, 17.78], [-8.98, 3.81, 17.78], [-8.98, 2.54, 19.58], [0.0, 3.81, 19.58], [0.0, 1.27, 19.58], [-10.76, 0.02, 21.31], [-8.97, 1.42, 21.38], [-8.99, 3.97, 21.35], [-8.99, 2.48, 23.28], [-10.75, 3.69, 23.2], [-0.0, 1.16, 23.12], [-10.74, 5.04, 24.81], [-8.99, 1.22, 24.91], [-8.97, 3.82, 25.05], [-7.23, 4.03, 39.11], [-5.43, 0.18, 38.36], [-8.14, 0.72, 37.99], [-9.01, 3.26, 37.79], [-6.3, 2.71, 37.45], [-9.9, 1.48, 36.56], [-6.39, 0.01, 35.81], [-9.09, 4.73, 35.31], [-8.07, 2.19, 35.16], [-5.4, 2.6, 34.68], [-7.23, 3.99, 33.93], [-5.41, 0.28, 33.18], [-8.11, 0.72, 32.72], [-9.08, 3.26, 32.51], [-6.38, 2.82, 32.03], [-10.0, 1.44, 31.35], [-7.14, 4.79, 30.29], [-9.84, 4.6, 30.18], [-8.35, 2.22, 29.94], [-5.67, 2.09, 29.4], [-7.39, 3.54, 28.28], [-5.71, 4.97, 27.72], [-8.41, 0.48, 27.77], [-9.32, 2.91, 27.13], [-6.39, 2.34, 26.67], [-1.84, 4.03, 39.11], [-0.04, 0.18, 38.36], [-2.75, 0.72, 37.99], [-3.62, 3.26, 37.79], [-0.91, 2.71, 37.45], [-4.51, 1.48, 36.56], [-1.0, 0.01, 35.81], [-3.7, 4.73, 35.31], [-2.68, 2.19, 35.16], [-0.01, 2.6, 34.68], [-1.85, 3.99, 33.93], [-0.03, 0.28, 33.18], [-2.72, 0.72, 32.72], [-3.69, 3.26, 32.51], [-0.98, 2.8, 32.03], [-4.62, 1.43, 31.36], [-1.73, 4.82, 30.36], [-4.45, 4.57, 30.2], [-2.91, 2.2, 30.03], [-0.23, 2.19, 29.29], [-1.89, 3.62, 28.41], [-0.26, 5.07, 27.67], [-3.06, 0.46, 27.82], [-3.91, 2.94, 27.49], [-1.33, 2.34, 26.67]], "relaxed_positions_A": [[-7.18, 5.08, 7.23], [-5.39, 1.23, 6.97], [-5.39, 3.86, 6.97], [-5.39, 2.54, 8.63], [-7.18, 3.8, 8.81], [-7.18, 1.27, 8.81], [-7.19, 0.0, 10.68], [-5.39, 1.27, 10.6], [-5.39, 3.82, 10.6], [-5.39, 2.54, 12.39], [-7.19, 3.81, 12.39], [-7.19, 1.27, 12.39], [-7.19, 0.0, 14.19], [-5.39, 1.27, 14.19], [-5.39, 3.81, 14.19], [-5.39, 2.54, 15.98], [-7.19, 3.81, 15.98], [-7.19, 1.27, 15.98], [-7.19, 0.0, 17.78], [-5.39, 1.27, 17.78], [-5.39, 3.81, 17.78], [-5.39, 2.54, 19.58], [-7.19, 3.81, 19.58], [-7.19, 1.27, 19.58], [-7.2, 0.02, 21.33], [-5.37, 1.45, 21.38], [-5.4, 3.99, 21.38], [-5.39, 2.53, 23.27], [-7.23, 3.67, 23.18], [-7.15, 1.13, 23.17], [-7.22, 5.04, 24.84], [-5.43, 1.36, 25.04], [-5.38, 3.96, 24.88], [-3.59, 5.08, 7.23], [-1.8, 1.23, 6.97], [-1.8, 3.86, 6.97], [-1.79, 2.54, 8.63], [-3.59, 3.8, 8.81], [-3.59, 1.27, 8.81], [-3.59, 0.0, 10.68], [-1.8, 1.27, 10.6], [-1.8, 3.82, 10.6], [-1.8, 2.54, 12.39], [-3.59, 3.81, 12.39], [-3.59, 1.27, 12.39], [-3.59, 0.0, 14.19], [-1.8, 1.27, 14.19], [-1.8, 3.81, 14.19], [-1.8, 2.54, 15.98], [-3.59, 3.81, 15.98], [-3.59, 1.27, 15.98], [-3.59, 0.0, 17.78], [-1.8, 1.27, 17.78], [-1.8, 3.81, 17.78], [-1.8, 2.54, 19.58], [-3.59, 3.81, 19.58], [-3.59, 1.27, 19.58], [-3.6, 0.02, 21.35], [-1.83, 1.44, 21.39], [-1.78, 3.99, 21.38], [-1.79, 2.53, 23.23], [-3.58, 3.68, 23.15], [-3.61, 1.14, 23.22], [-3.59, 5.03, 24.88], [-1.73, 1.29, 24.95], [-1.83, 3.9, 24.95], [-10.78, 5.08, 7.23], [-8.98, 1.23, 6.97], [-8.98, 3.86, 6.97], [-8.98, 2.54, 8.63], [-10.78, 3.8, 8.81], [-10.78, 1.27, 8.81], [-0.0, 0.0, 10.68], [-8.98, 1.27, 10.6], [-8.98, 3.82, 10.6], [-8.98, 2.54, 12.39], [0.0, 3.81, 12.39], [0.0, 1.27, 12.39], [0.0, 0.0, 14.19], [-8.98, 1.27, 14.19], [-8.98, 3.81, 14.19], [-8.98, 2.54, 15.98], [0.0, 3.81, 15.98], [0.0, 1.27, 15.98], [0.0, 0.0, 17.78], [-8.98, 1.27, 17.78], [-8.98, 3.81, 17.78], [-8.98, 2.54, 19.58], [0.0, 3.81, 19.58], [0.0, 1.27, 19.58], [-10.76, 0.02, 21.33], [-8.96, 1.46, 21.39], [-8.99, 4.0, 21.34], [-8.98, 2.47, 23.31], [-10.75, 3.66, 23.2], [-0.01, 1.13, 23.14], [-10.75, 5.02, 24.83], [-8.99, 1.23, 24.94], [-8.97, 3.83, 25.06], [-7.32, 3.99, 39.12], [-5.52, 0.14, 38.37], [-8.23, 0.68, 38.0], [-9.1, 3.22, 37.8], [-6.39, 2.68, 37.46], [-9.99, 1.44, 36.57], [-6.48, -0.03, 35.82], [-9.18, 4.69, 35.32], [-8.16, 2.15, 35.17], [-5.49, 2.56, 34.69], [-7.32, 3.95, 33.94], [-5.5, 0.24, 33.19], [-8.2, 0.68, 32.73], [-9.17, 3.22, 32.51], [-6.47, 2.75, 32.05], [-10.06, 1.41, 31.36], [-7.09, 4.81, 30.32], [-9.77, 4.61, 30.14], [-8.36, 2.22, 29.94], [-5.68, 2.12, 29.41], [-7.34, 3.53, 28.32], [-5.68, 5.02, 27.68], [-8.36, 0.46, 27.76], [-9.33, 2.91, 27.21], [-6.37, 2.36, 26.68], [-1.93, 3.99, 39.12], [-0.13, 0.14, 38.37], [-2.84, 0.68, 38.0], [-3.71, 3.22, 37.8], [-1.0, 2.68, 37.46], [-4.6, 1.44, 36.57], [-1.09, -0.03, 35.82], [-3.79, 4.69, 35.32], [-2.77, 2.15, 35.17], [-0.1, 2.56, 34.69], [-1.93, 3.95, 33.94], [-0.11, 0.24, 33.19], [-2.81, 0.68, 32.73], [-3.78, 3.22, 32.51], [-1.07, 2.74, 32.05], [-4.68, 1.4, 31.38], [-1.68, 4.87, 30.4], [-4.39, 4.59, 30.14], [-2.92, 2.23, 30.03], [-0.25, 2.22, 29.35], [-1.85, 3.65, 28.44], [-0.23, 5.14, 27.68], [-3.02, 0.48, 27.81], [-3.89, 2.99, 27.52], [-1.32, 2.38, 26.69]], "largest_force_eV_per_A": 0.028}, "notes_on_the_results": {"warnings": ["In the joined cell, through much of the slab of Pd₄S, some distances between neighbours have changed by about 0.5 Å beyond any strain, so it may no longer have the structure that is named."]}, "run_times": ["structure search with the learned potential PET-MAD and D3 (149 atoms): 470 s on 16 vCPUs (AMD EPYC).", "r²SCAN+rVV10 potentials and edges of a bulk crystal in our DFT code (3 atoms): 3 s on 16 vCPUs (AMD EPYC).", "HSE06 band edges of a bulk crystal in our DFT code (3 atoms): 7 s on 16 vCPUs (Intel Xeon).", "r²SCAN+rVV10 relaxation of a slab in our DFT code, 5 runs (50 to 149 atoms): 71 to 473 s each on 16 vCPUs (AMD EPYC).", "r²SCAN+rVV10 single point of a slab in our DFT code, 5 runs (50 to 149 atoms): 58 to 402 s each on 16 vCPUs (AMD EPYC, Intel Xeon)."]}